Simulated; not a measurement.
{"series": "Wet etching by two HF, with 3 further water molecules: Si(OSiH₃)–OSiH₃, with OH or F on the centre", "what_changes": "the number of F groups on the centre", "about": "These values are gathered from the members' own records, and the series may have further members that aren't given here. A pair of members is compared in the methods that have both. The methods disagree on it if two put it in opposite orders, each by more than any stated margin, and it's otherwise too close to tell if one is within that margin. Signs are counted likewise. A percentage is null where the mean size is within the margin. Agreement between methods doesn't show that they're right.", "quantities": [{"quantity": "the free-energy barrier at 25 °C, in kJ/mol, as the largest rise from the separate reactants, their complex or an intermediate", "methods_and_checks": ["Each cluster is a free molecule, whose name gives the bond that breaks after a dash, or as atoms 1 and 2 of its SMILES, and one step's rate isn't a film's etch rate. The functionals' values are def2-TZVPD single points by PySCF 2.15.1, in SMD water unless another continuum is named, on B3LYP-D4's structures, which a learned potential proposed, and with B3LYP-D4's vibrations. Any CCSD(T) is Psi4 1.11's DLPNO, with MP2's correction to the basis limit and ωB97M-V's solvation. The separate reactants are the cluster alone, and the etchant with its waters, each at 1 mol/L but for water, which is pure. Every method's barrier is along the path whose top is the lowest found by ωB97M-V, though it may start from a minimum beside that path, and every method's highest free energy is on that same path, which needn't be the lowest by the other methods. These calculations missed their check against measurements. ωB97M-V's barriers are 13 kJ/mol (17%) off on average for molecules in water, and order 49 of 53 clearly different pairs rightly, but its differences are about as far off as the measured ones are large. Against films' etch rates it's 27 kJ/mol (30%) off for Si, Ge and their compounds, and 44 (54%) too low for metals' oxides. It orders only 24 of 35 clear pairs of films rightly, and wrongly makes nitride faster than silica in dilute HF, and Ge slower than Si in H₂O₂.", "The etchant's parts start together, and the cost of bringing them together from a dilute bath is left out."], "members": [{"member": "Si(OSiH₃)(OH)₂–OSiH₃", "note": "Associative. Its zero leaves out the coming together of HF and HF from a dilute bath, whose free energy is +4 kJ/mol by ωB97M-V at 1 mol/L, from three waters round each.", "ωB97M-V": 60.6, "PBE0-D3(BJ)": 65.6, "r²SCAN-D4": 55.5, "LC-ωPBE-D3(BJ)": 66.6, "ωB97M-V in C-PCM": 70.2}, {"member": "Si(OSiH₃)(OH)F–OSiH₃", "note": "Associative. Its zero leaves out the coming together of HF and HF from a dilute bath, whose free energy is +4 kJ/mol by ωB97M-V at 1 mol/L, from three waters round each.", "ωB97M-V": 47.6, "PBE0-D3(BJ)": 54.0, "r²SCAN-D4": 43.8, "LC-ωPBE-D3(BJ)": 53.8, "ωB97M-V in C-PCM": 61.4}, {"member": "Si(OSiH₃)F₂–OSiH₃", "note": "Associative. Its zero leaves out the coming together of HF and HF from a dilute bath, whose free energy is +4 kJ/mol by ωB97M-V at 1 mol/L, from three waters round each.", "ωB97M-V": 47.7, "PBE0-D3(BJ)": 56.2, "r²SCAN-D4": 48.3, "LC-ωPBE-D3(BJ)": 55.6, "ωB97M-V in C-PCM": 59.0}], "agreement": {"margin": 4.0, "all methods": {"on_each_member's_sign": {"agree": 3, "disagree": 0}, "on_each_pair's_order": {"agree": 2, "disagree": 0, "too_close_to_tell": 1}}, "PBE0-D3(BJ) against ωB97M-V": {"on_each_member's_sign": {"agree": 3, "disagree": 0}, "on_each_pair's_order": {"agree": 2, "disagree": 0, "too_close_to_tell": 1}, "mean_difference": 6.63, "mean_absolute_difference_as_percent_of_the_mean_size": 12.8, "mean_absolute_difference_in_changes_between_members_as_percent_of_their_mean_size": 26.9}, "r²SCAN-D4 against ωB97M-V": {"on_each_member's_sign": {"agree": 3, "disagree": 0}, "on_each_pair's_order": {"agree": 2, "disagree": 0, "too_close_to_tell": 1}, "mean_difference": -2.77, "mean_absolute_difference_as_percent_of_the_mean_size": 6.1, "mean_absolute_difference_in_changes_between_members_as_percent_of_their_mean_size": 43.8}, "LC-ωPBE-D3(BJ) against ωB97M-V": {"on_each_member's_sign": {"agree": 3, "disagree": 0}, "on_each_pair's_order": {"agree": 2, "disagree": 0, "too_close_to_tell": 1}, "mean_difference": 6.7, "mean_absolute_difference_as_percent_of_the_mean_size": 12.9, "mean_absolute_difference_in_changes_between_members_as_percent_of_their_mean_size": 14.6}, "ωB97M-V in C-PCM against ωB97M-V": {"on_each_member's_sign": {"agree": 3, "disagree": 0}, "on_each_pair's_order": {"agree": 2, "disagree": 0, "too_close_to_tell": 1}, "mean_difference": 11.6, "mean_absolute_difference_as_percent_of_the_mean_size": 22.3, "mean_absolute_difference_in_changes_between_members_as_percent_of_their_mean_size": 32.3}}}, {"quantity": "the path's highest free energy above the separate reactants at 25 °C, in kJ/mol", "methods_and_checks": ["Each cluster is a free molecule, whose name gives the bond that breaks after a dash, or as atoms 1 and 2 of its SMILES, and one step's rate isn't a film's etch rate. The functionals' values are def2-TZVPD single points by PySCF 2.15.1, in SMD water unless another continuum is named, on B3LYP-D4's structures, which a learned potential proposed, and with B3LYP-D4's vibrations. Any CCSD(T) is Psi4 1.11's DLPNO, with MP2's correction to the basis limit and ωB97M-V's solvation. The separate reactants are the cluster alone, and the etchant with its waters, each at 1 mol/L but for water, which is pure. Every method's barrier is along the path whose top is the lowest found by ωB97M-V, though it may start from a minimum beside that path, and every method's highest free energy is on that same path, which needn't be the lowest by the other methods. These calculations missed their check against measurements. ωB97M-V's barriers are 13 kJ/mol (17%) off on average for molecules in water, and order 49 of 53 clearly different pairs rightly, but its differences are about as far off as the measured ones are large. Against films' etch rates it's 27 kJ/mol (30%) off for Si, Ge and their compounds, and 44 (54%) too low for metals' oxides. It orders only 24 of 35 clear pairs of films rightly, and wrongly makes nitride faster than silica in dilute HF, and Ge slower than Si in H₂O₂.", "The etchant's parts start together, and the cost of bringing them together from a dilute bath is left out."], "members": [{"member": "Si(OSiH₃)(OH)₂–OSiH₃", "ωB97M-V": 60.6, "PBE0-D3(BJ)": 65.6, "r²SCAN-D4": 55.5, "LC-ωPBE-D3(BJ)": 66.6, "ωB97M-V in C-PCM": 70.2}, {"member": "Si(OSiH₃)(OH)F–OSiH₃", "ωB97M-V": 47.6, "PBE0-D3(BJ)": 54.0, "r²SCAN-D4": 43.8, "LC-ωPBE-D3(BJ)": 53.8, "ωB97M-V in C-PCM": 61.4}, {"member": "Si(OSiH₃)F₂–OSiH₃", "ωB97M-V": 47.7, "PBE0-D3(BJ)": 56.2, "r²SCAN-D4": 48.3, "LC-ωPBE-D3(BJ)": 55.6, "ωB97M-V in C-PCM": 59.0}], "agreement": {"margin": 4.0, "all methods": {"on_each_member's_sign": {"agree": 3, "disagree": 0}, "on_each_pair's_order": {"agree": 2, "disagree": 0, "too_close_to_tell": 1}}, "PBE0-D3(BJ) against ωB97M-V": {"on_each_member's_sign": {"agree": 3, "disagree": 0}, "on_each_pair's_order": {"agree": 2, "disagree": 0, "too_close_to_tell": 1}, "mean_difference": 6.63, "mean_absolute_difference_as_percent_of_the_mean_size": 12.8, "mean_absolute_difference_in_changes_between_members_as_percent_of_their_mean_size": 26.9}, "r²SCAN-D4 against ωB97M-V": {"on_each_member's_sign": {"agree": 3, "disagree": 0}, "on_each_pair's_order": {"agree": 2, "disagree": 0, "too_close_to_tell": 1}, "mean_difference": -2.77, "mean_absolute_difference_as_percent_of_the_mean_size": 6.1, "mean_absolute_difference_in_changes_between_members_as_percent_of_their_mean_size": 43.8}, "LC-ωPBE-D3(BJ) against ωB97M-V": {"on_each_member's_sign": {"agree": 3, "disagree": 0}, "on_each_pair's_order": {"agree": 2, "disagree": 0, "too_close_to_tell": 1}, "mean_difference": 6.7, "mean_absolute_difference_as_percent_of_the_mean_size": 12.9, "mean_absolute_difference_in_changes_between_members_as_percent_of_their_mean_size": 14.6}, "ωB97M-V in C-PCM against ωB97M-V": {"on_each_member's_sign": {"agree": 3, "disagree": 0}, "on_each_pair's_order": {"agree": 2, "disagree": 0, "too_close_to_tell": 1}, "mean_difference": 11.6, "mean_absolute_difference_as_percent_of_the_mean_size": 22.3, "mean_absolute_difference_in_changes_between_members_as_percent_of_their_mean_size": 32.3}}}]}